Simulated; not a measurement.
{"material": "Pnma SnSe(100) on I4/mmm OsAl₂(110)", "family": "junctions of semiconductors and insulators", "design": {"substrate": "OsAl2", "film": "SnSe", "fit": 1}, "method": "One abrupt interface between two stoichiometric slabs in vacuum, at 0 K, with the film strained to the substrate. Indices are on the axes of each space group's standard setting. Each crystal was relaxed beforehand in r²SCAN+rVV10 in VASP. The learned potential PET-MAD ranked its faces and endings, and with D3 chose the arrangement, and but for magnetic metals and some other magnets set the film's thinning and inner displacements and each slab's far face, which DFT holds as they are. r²SCAN+rVV10 in our DFT code (PAW, 480 eV, dipole correction) relaxed up to 6 Å on each side of the interface, and the same atoms of each slab alone, for up to three pairs of endings. The values are those of the pair with the highest work of separation less the cost of its two cuts, which is the potential's less what the bare slabs gain in DFT. Band edges are those of the unstrained bulk crystals in HSE06, plus any spin–orbit shift from r²SCAN in VASP, lined up by the atoms' potentials in each slab's middle, and followed to the interface along any field there.", "check_against_measurements": {"summary": "The valence offsets were compared with published measurements on 103 pairs, whatever face was measured, and the conduction offsets on 40, many of them derived from measured gaps. They were 0.91 and 0.93 eV off (root mean square). Half of the valence offsets were within 0.38 eV, but 19 missed by over 1 eV, and the worst by 3.9 eV. Sorted afterwards, those with a face that is said to be made neutral by a partly filled plane, or with a warning of a field, did no better than predicting no change, and those with a gap of over 6 eV were about 1.2 eV off. The work and the dipole are unchecked. About a fifth of the library was added after this comparison: most of its magnets, ordered alloys and semimetals, every crystal of over 24 atoms, and those with Pr, Nd or a noble gas.", "properties": {"valence offset": {"bar": "missed, with a mean error in a change of 0.92 eV, against a bar of 0.35 and 1.76 for predicting no change", "least_change_taken_as_resolved": "0.95 eV"}, "conduction offset": {"bar": "missed, with a mean error in a change of 0.70 eV, against a bar of 0.35 and 1.42 for predicting no change", "least_change_taken_as_resolved": "0.95 eV"}}}, "known_limit": "Our DFT code often warns that a k-mesh, which is shifted off Γ, lacks the crystal's symmetry. For 107 bulk crystals with that warning, the HSE06 gaps were within 0.1 eV of VASP's. Its effect on the slabs is untested.", "warnings": ["Nothing tests how far the two crystals would react in time, or whether this interface could be grown. Other faces, endings or oxygen contents can give very different values."], "caution": "Some of these results are doubtful; see the notes after them.", "substrate": {"formula": "OsAl2", "space_group": "I4/mmm", "lattice_lengths_A": [3.149, 3.149, 8.285], "face": "(110)", "cells_in_the_ending": 1, "outer_planes_before_relaxing": "OsAl₂, OsAl₂ at 2.2 Å", "on_the_relaxed_bare_face": "each element's outermost atom lies at a depth of 0.0 Å for Al and 0.1 Å for Os", "hse06_gap_eV": 1.03, "r2scan_rvv10_gap_without_spin_orbit_coupling_eV": 0.5, "spin_orbit_coupling_included": true, "bare_ionisation_energy_eV": 4.81, "bare_electron_affinity_eV": 3.78}, "film": {"formula": "SnSe", "space_group": "Pnma", "lattice_lengths_A": [11.486, 4.112, 4.608], "face": "(100)", "cells_in_the_ending": 1, "outer_planes_before_relaxing": "Sn, Se at 0.3 Å, Se at 2.7 Å", "on_the_relaxed_bare_face": "each element's outermost atom lies at a depth of 0.0 Å for Sn and 0.3 Å for Se", "note": "The lattice lengths are the unstrained crystal's, and the bare levels the strained film's.", "hse06_gap_eV": 0.98, "r2scan_rvv10_gap_without_spin_orbit_coupling_eV": 0.84, "spin_orbit_coupling_included": true, "bare_ionisation_energy_eV": 4.67, "bare_electron_affinity_eV": 3.69}, "fit": "2 cells of SnSe(100) on 2 of OsAl₂(110), with [001] along [1-10], in 36.9 Å² and 92 atoms; the film is strained by +0.7% and −3.4% in the plane and +0.9% along its normal", "values": {"valence_offset_eV": -0.49, "conduction_offset_eV": -0.54, "work_of_separation_J_per_m2": 1.44, "shortest_distance_across_A": 2.47, "interface_dipole_eV": -0.63, "alignment": "staggered (type II), with the lower conduction edge in SnSe and the higher valence edge in OsAl₂"}, "standard_errors": {"valence_offset_eV": 0.2, "conduction_offset_eV": 0.2, "interface_dipole_eV": 0.2}, "definitions": {"valence_offset_eV": "The film's valence edge less the substrate's.", "conduction_offset_eV": "The film's conduction edge less the substrate's.", "work_of_separation_J_per_m2": "The energy to part the interface into two relaxed slabs, with the film still strained.", "shortest_distance_across_A": "The shortest distance between an atom of the substrate and one of the film.", "interface_dipole_eV": "How far joining raises the film's levels against the substrate's, from where a common vacuum level puts them.", "standard_errors": "Rough allowances for tied endings, a field in a slab, charge in r²SCAN's bands or a semimetal's gap on the k-mesh. They aren't statistical, and leave out the method's own error."}, "search": ["the learned potential PET-MAD, with D3's dispersion, relaxed 32 placings, and has a work of separation of 1.39 J/m² for this one", "OsAl₂ ends, before relaxing and in one cell of its face, in OsAl₂, OsAl₂ at 2.2 Å", "SnSe ends, before relaxing and in one cell of its face, in Sn, Se at 0.3 Å, Se at 2.7 Å"], "other_endings": [], "bonding": "shortest distance across 2.47 Å (Sn–Os, the film's atom first); contacts within 1.17 times their covalent radii and 0.7 Å of both atoms' shortest: Sn–Os 5.4 per nm² at 2.47–2.61 Å", "structure": {"cell_A": [[4.454, 0.0, 0.0], [0.0, 8.285, 0.0], [0.0, 0.0, 57.6]], "symbols": "Os Al Al Os Al Al Os Al Al Os Al Al Os Al Al Os Al Al Os Al Al Os Al Al Os Al Al Os Al Al Os Al Al Os Al Al Os Al Al Os Al Al Os Al Al Os Al Al Os Al Al Os Al Al Os Al Al Os Al Al Sn Se Se Sn Sn Se Se Sn Sn Se Se Sn Sn Se Se Sn Sn Se Se Sn Sn Se Se Sn Sn Se Se Sn Sn Se Se Sn", "substrate_atoms": 60, "positions_from_the_learned_potential_A": [[2.23, 8.28, 7.19], [2.23, 2.81, 7.0], [4.45, 1.34, 7.01], [0.0, 0.0, 9.39], [4.45, 2.82, 9.31], [2.22, 1.33, 9.31], [2.23, 0.0, 11.58], [2.23, 2.81, 11.58], [-0.0, 1.34, 11.58], [0.0, 0.0, 13.8], [4.45, 2.81, 13.8], [2.23, 1.34, 13.8], [2.23, 0.0, 16.03], [2.23, 2.81, 16.03], [-0.0, 1.34, 16.03], [0.0, 0.0, 18.26], [4.45, 2.81, 18.26], [2.23, 1.34, 18.26], [2.23, 0.0, 20.48], [2.23, 2.81, 20.48], [-0.0, 1.34, 20.48], [0.0, 8.28, 22.7], [0.0, 2.83, 22.72], [2.23, 1.32, 22.73], [2.23, 0.0, 24.93], [2.23, 2.83, 24.97], [0.0, 1.34, 24.94], [0.01, 0.0, 27.11], [0.0, 2.81, 27.25], [2.24, 1.35, 27.21], [4.45, 4.14, 7.19], [4.45, 6.95, 7.0], [2.22, 5.48, 7.01], [2.23, 4.14, 9.39], [2.23, 6.96, 9.31], [4.45, 5.47, 9.31], [4.45, 4.14, 11.58], [4.45, 6.95, 11.58], [2.23, 5.48, 11.58], [2.23, 4.14, 13.8], [2.23, 6.95, 13.8], [-0.0, 5.48, 13.8], [-0.0, 4.14, 16.03], [-0.0, 6.95, 16.03], [2.23, 5.48, 16.03], [2.23, 4.14, 18.26], [2.23, 6.95, 18.26], [-0.0, 5.48, 18.26], [-0.0, 4.14, 20.48], [-0.0, 6.95, 20.48], [2.23, 5.48, 20.48], [2.23, 4.14, 22.71], [2.23, 6.96, 22.72], [4.45, 5.46, 22.72], [0.0, 4.14, 24.94], [0.0, 6.95, 24.94], [2.23, 5.46, 24.97], [2.23, 4.14, 27.19], [2.24, 6.94, 27.21], [0.0, 5.48, 27.25], [1.83, 6.23, 50.6], [4.43, 4.15, 50.31], [2.2, 6.23, 47.89], [4.04, 4.16, 47.61], [0.54, 6.22, 44.82], [2.35, 4.17, 44.48], [0.13, 6.24, 42.09], [2.76, 4.15, 41.75], [1.74, 6.22, 39.03], [4.38, 4.14, 38.69], [2.16, 6.22, 36.29], [3.97, 4.15, 35.95], [0.66, 6.27, 33.39], [2.33, 4.15, 32.81], [4.41, 5.97, 30.69], [2.08, 4.15, 29.82], [1.83, 2.08, 50.6], [4.43, 0.01, 50.31], [2.2, 2.09, 47.89], [4.04, 0.01, 47.61], [0.54, 2.08, 44.82], [2.35, 0.02, 44.48], [0.13, 2.1, 42.09], [2.76, 0.01, 41.75], [1.74, 2.08, 39.03], [4.38, 0.0, 38.69], [2.16, 2.07, 36.29], [3.97, 0.01, 35.95], [0.66, 2.03, 33.39], [2.33, 0.01, 32.71], [4.41, 2.33, 30.69], [0.09, 0.01, 29.63]], "relaxed_positions_A": [[2.23, 8.28, 7.19], [2.23, 2.81, 7.0], [4.45, 1.34, 7.01], [0.0, 0.0, 9.39], [4.45, 2.82, 9.31], [2.22, 1.33, 9.31], [2.23, 0.0, 11.58], [2.23, 2.81, 11.58], [0.0, 1.34, 11.58], [0.0, 0.0, 13.8], [4.45, 2.81, 13.8], [2.23, 1.34, 13.8], [2.23, 0.0, 16.03], [2.23, 2.81, 16.03], [0.0, 1.34, 16.03], [0.0, 0.0, 18.26], [4.45, 2.81, 18.26], [2.23, 1.34, 18.26], [2.23, 0.0, 20.48], [2.23, 2.81, 20.48], [0.0, 1.34, 20.48], [-0.0, 8.29, 22.71], [-0.0, 2.81, 22.71], [2.22, 1.34, 22.72], [2.22, 0.0, 24.94], [2.22, 2.81, 24.95], [-0.01, 1.35, 24.93], [-0.01, 0.0, 27.09], [-0.02, 2.79, 27.2], [2.21, 1.36, 27.18], [4.45, 4.14, 7.19], [4.45, 6.95, 7.0], [2.22, 5.48, 7.01], [2.23, 4.14, 9.39], [2.23, 6.96, 9.31], [4.45, 5.47, 9.31], [4.45, 4.14, 11.58], [4.45, 6.95, 11.58], [2.23, 5.48, 11.58], [2.23, 4.14, 13.8], [2.23, 6.95, 13.8], [0.0, 5.48, 13.8], [0.0, 4.14, 16.03], [0.0, 6.95, 16.03], [2.23, 5.48, 16.03], [2.23, 4.14, 18.26], [2.23, 6.95, 18.26], [0.0, 5.48, 18.26], [0.0, 4.14, 20.48], [0.0, 6.95, 20.48], [2.23, 5.48, 20.48], [2.22, 4.14, 22.72], [2.22, 6.95, 22.72], [4.45, 5.48, 22.71], [-0.01, 4.14, 24.95], [-0.01, 6.94, 24.93], [2.22, 5.48, 24.95], [2.2, 4.14, 27.19], [2.21, 6.92, 27.18], [-0.02, 5.5, 27.2], [1.97, 6.22, 50.67], [4.56, 4.15, 50.38], [2.33, 6.23, 47.96], [4.17, 4.15, 47.68], [0.67, 6.22, 44.89], [2.48, 4.16, 44.56], [0.26, 6.24, 42.16], [2.9, 4.15, 41.82], [1.88, 6.22, 39.1], [4.52, 4.14, 38.76], [2.29, 6.21, 36.36], [4.11, 4.15, 36.02], [0.77, 6.28, 33.42], [2.38, 4.15, 32.59], [4.45, 6.04, 30.78], [1.91, 4.14, 29.78], [1.97, 2.08, 50.67], [4.56, 0.01, 50.38], [2.33, 2.09, 47.96], [4.17, 0.01, 47.68], [0.67, 2.08, 44.89], [2.48, 0.02, 44.56], [0.26, 2.09, 42.16], [2.9, 0.01, 41.82], [1.88, 2.08, 39.1], [4.52, -0.0, 38.76], [2.29, 2.07, 36.36], [4.11, 0.01, 36.02], [0.77, 2.01, 33.42], [2.46, 0.0, 32.78], [4.45, 2.24, 30.78], [0.09, 0.0, 29.56]], "largest_force_eV_per_A": 0.04}, "notes_on_the_results": {"warnings": ["The slab of OsAl₂ carries a field, by which its levels are put 0.23 eV lower at the interface than in its middle. The values are less sure for that.", "Alone, the slab of OsAl₂ has states deep in its gap, as a face that isn't fully reconstructed does. Its bare levels, the dipole and the work may therefore be far from a real surface's, and so may the line-up where the crystals hardly bond.", "In r²SCAN's narrower gaps the two crystals' bands overlap, so charge that passes between them may make the offsets too small.", "The joined cell has rearranged, moving an atom of Sn in SnSe by 1.8 Å, and another search could end elsewhere."]}, "run_times": ["structure search with the learned potential PET-MAD and D3 (92 atoms): 201 s on 16 vCPUs (AMD EPYC).", "r²SCAN+rVV10 potentials and edges of a bulk crystal in our DFT code, 2 runs (3 to 8 atoms): 3 to 18 s each on 16 vCPUs (AMD EPYC).", "HSE06 band edges of a bulk crystal in our DFT code, 2 runs (3 to 8 atoms): 5 to 15 s each on 16 vCPUs (AMD EPYC).", "r²SCAN+rVV10 relaxation of a slab in our DFT code, 3 runs (32 to 92 atoms): 58 to 391 s each on 16 vCPUs (Intel Xeon).", "r²SCAN+rVV10 single point of a slab in our DFT code, 3 runs (32 to 92 atoms): 51 to 424 s each on 16 vCPUs (Intel Xeon)."]}